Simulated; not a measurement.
{"series": "Ta clusters on Mo(110), with half a layer of O in threefold hollows (2×1)", "what_changes": "the number of atoms", "about": "These values are gathered from the members' own records, and the series may have further members that aren't given here. A pair of members is compared in the methods that have both. The methods disagree on it if two put it in opposite orders, each by more than any stated margin, and it's otherwise too close to tell if one is within that margin. Signs are counted likewise. A percentage is null where the mean size is within the margin. Agreement between methods doesn't show that they're right.", "quantities": [{"quantity": "energy per atom over the bulk metal, in eV", "methods_and_checks": ["Slab DFT in our DFT code, on the lowest flat and heaped clusters that a search with learned potentials and DFT found. Each semilocal method relaxed those, and any hybrid's or VASP's values are single points. A positive binding is a gain. One that breaks or much stretches a bond of the slab counts as reacted, and is used only where no other was found, or where most clusters react. A cluster is heaped if an atom sits on top of others, or stands over 1.2 Å above one and clearly further from the slab, so an upright one counts. Any other is called flat, and can be tilted, puckered or even three-dimensional. Either may be a saddle. This method missed our own marks against measurements. In r²SCAN+rVV10, dimers' binding on metals had a median error of 47% (0.09 eV; always guessing the measured median gives 34%), too strong in 6 of 14, with the right sign in 10 of 11 changes over 0.1 eV. Lone atoms' binding, nearly all on metals, had a median error of 26% (0.53 eV; always guessing the measured median gives 15%), too strong in 21 of 26, with the right sign in 48 of 62 changes over 0.1 eV. Whether the flat cluster of six is the lower gave the observed wetting in 50 of 59 pairs, and wrongly said 'wets' in 9 and 'does not wet' in 0, while guessing that metals alone are wetted gets 50. No nitride, silica or passivated face was among these. The search can miss a form's lowest cluster, and the slab, its mesh or a sheet's cell can be too small. A search of twice the effort from another seed, on 25 random pairs whose surface mostly stays intact, ended over 0.1 eV lower for 8 of 129 structures and as much higher for 1 (by at most 1.2 eV, or 11% of that one's binding against free atoms). It found 6 forms that the first hadn't, and missed 3. With a denser mesh (and a metal one layer thicker) or a wider sheet, the binding per atom of 12 clusters of four against free atoms moved by at most 0.09 eV (2%). Heaped less flat moved by at most 0.11 eV (10% of its mean size), but for one case whose new search missed the lowest heap, by 2.0 eV."], "members": [{"member": "2 atoms", "note": "In RPBE its lone adatom is another, from a wider search. The surface reacts, and a lower structure may well have been missed.", "r²SCAN+rVV10": 0.17, "RPBE": 0.07, "PBEsol": 0.27}, {"member": "3 atoms", "note": "In RPBE its lone adatom is another, from a wider search. The surface reacts, and a lower structure may well have been missed.", "r²SCAN+rVV10": 0.08, "RPBE": -0.04, "PBEsol": 0.18}], "agreement": {"margin": 0.04, "all methods": {"on_each_member's_sign": {"agree": 1, "disagree": 0, "too_close_to_tell": 1}, "on_each_pair's_order": {"agree": 1, "disagree": 0}}, "RPBE against r²SCAN+rVV10": {"on_each_member's_sign": {"agree": 1, "disagree": 0, "too_close_to_tell": 1}, "on_each_pair's_order": {"agree": 1, "disagree": 0}, "mean_difference": -0.11, "mean_absolute_difference_as_percent_of_the_mean_size": 88.0, "mean_absolute_difference_in_changes_between_members_as_percent_of_their_mean_size": 22.2}, "PBEsol against r²SCAN+rVV10": {"on_each_member's_sign": {"agree": 2, "disagree": 0}, "on_each_pair's_order": {"agree": 1, "disagree": 0}, "mean_difference": 0.1, "mean_absolute_difference_as_percent_of_the_mean_size": 80.0, "mean_absolute_difference_in_changes_between_members_as_percent_of_their_mean_size": 0.0}}}]}